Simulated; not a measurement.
{"formula": "Mg8PdZn3", "space_group": "P2", "property": "plasma frequency and Fermi velocity", "method": {"name": "r²SCAN", "program": "The DFT code and BoltzTraP2 26.3.1", "known_error": "In our tests on 28 metals, its plasma frequencies missed the measured ones by 13% in the median and were mostly too high, most of all in the magnets Fe and FeSn, at 1.7 and 2.6 times the measured."}, "notes": ["BoltzTraP2 interpolated the bands from 5517 irreducible k-points. The sums over the Fermi surface are at 300 K, without spin–orbit coupling. The plasma frequency is Drude's, unscreened. All electrons are taken to have one mean free path λ, which isn't calculated. Correlations that make electrons heavier are left out."], "values": {"plasma_frequency_eV": 4.16, "rms_fermi_velocity_1e5_m_per_s": 6.07, "resistivity_times_mean_free_path_1e-16_ohm_m2": 19.2, "lowest_plasma_frequency_eV": 3.12, "highest_plasma_frequency_eV": 4.71, "resistivity_times_mean_free_path_along_best_axis_1e-16_ohm_m2": 15.7, "resistivity_times_mean_free_path_along_worst_axis_1e-16_ohm_m2": 29.8}, "structure": {"cell": {"a": 5.356, "b": 27.717, "c": 5.361, "beta": 119.97}, "sites": [["Mg", "1a", 0, 0, 0], ["Mg", "1a", 0, 0.1103, 0], ["Mg", "1a", 0, 0.4985, 0], ["Mg", "1a", 0, 0.6094, 0], ["Mg", "1b", 0, 0.333, 0.5], ["Mg", "1b", 0, 0.4447, 0.5], ["Mg", "1b", 0, 0.8311, 0.5], ["Mg", "1b", 0, 0.9424, 0.5], ["Mg", "1c", 0.5, 0.1676, 0], ["Mg", "1c", 0.5, 0.2789, 0], ["Mg", "1c", 0.5, 0.6659, 0], ["Mg", "1c", 0.5, 0.7768, 0], ["Mg", "2e", 0.1597, 0.722, 0.326], ["Mg", "2e", 0.1606, 0.2239, 0.3261], ["Mg", "2e", 0.3267, 0.3886, 0.1537], ["Mg", "2e", 0.327, 0.8864, 0.1611], ["Mg", "2e", 0.3329, 0.0551, 0.6675], ["Mg", "2e", 0.3341, 0.5533, 0.6743], ["Pd", "1a", 0, 0.3063, 0], ["Pd", "1a", 0, 0.8044, 0], ["Pd", "1c", 0.5, 0.4706, 0], ["Zn", "1b", 0, 0.1396, 0.5], ["Zn", "1b", 0, 0.6376, 0.5], ["Zn", "1c", 0.5, 0.9706, 0], ["Zn", "1d", 0.5, 0.1397, 0.5], ["Zn", "1d", 0.5, 0.3067, 0.5], ["Zn", "1d", 0.5, 0.4707, 0.5], ["Zn", "1d", 0.5, 0.6377, 0.5], ["Zn", "1d", 0.5, 0.804, 0.5], ["Zn", "1d", 0.5, 0.9705, 0.5]], "relaxed_in": "r²SCAN", "starting_structure": "a guess, made by putting other elements into another crystal's structure, and relaxing or resizing it with learned potentials"}, "ground_state": {"method": "r²SCAN", "program": "dft", "energy_above_hull_meV_per_atom": 0, "magnetic_order": "none"}, "notes_on_the_results": {"notes": ["The plasma frequency is 4.71 eV at 14° from a, 4.46 at 14° from the normal to the ab plane and 3.12 along b, with a root mean square of 4.16. On their own k-mesh, these sums have 0.34 states per eV and atom at the Fermi level.", "The resistivity times λ is 15.7 × 10⁻¹⁶ Ω m² at 9° from a, 16.9 at 9° from the normal to the ab plane and 29.8 along b, with a harmonic mean of 19.2."]}, "run_times": {"this_property": ["r²SCAN single point with band energies, 19 runs (36 atoms, 60 k-points): from 2.4 min (bands at 62 k-points) to 16 min (bands at 676 k-points) on 16 vCPUs, summing to 3.2 h.", "BoltzTraP2, band interpolation and Boltzmann transport, 5 runs (36 atoms): from 3 s (12 bands, 62 irreducible k-points) to 26 s (13 bands, 2,030 irreducible k-points) on 4 vCPUs, summing to 43 s.", "BoltzTraP2, band interpolation and Boltzmann transport (36 atoms, 13 bands, 5,517 irreducible k-points): 73 s on 32 vCPUs (AMD EPYC).", "Together these used 52 vCPU-hours."]}}